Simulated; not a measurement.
{"formula": "Ni15GeSi4", "space_group": "P4/mmm", "property": "orbital make-up of the electronic states", "method": {"name": "r²SCAN, with Löwdin's projections of the states", "program": "our DFT code", "known_error": "In our tests on 61 crystals, our DFT code and VASP agreed within 0.05 eV on a centre and 1 point on a share nine times in ten, but another choice of orbitals often changes a share by 10 to 60% of itself, and typically moves a centre by 0.1 eV, or by 0.3 for an early metal's d and 0.7 for a metal's p."}, "notes": ["Our DFT code projects the states on free atoms' orbitals, made orthogonal by Löwdin's method, and our own script averages over energy, so counts and shares are approximate.", "A shell's centre is the mean energy of the middle 80% of its filled states, over all its element's atoms, and its marks are the means around their 10% and 90% points. Its count includes its share of the bonds, so a formally empty shell has one too.", "Energies are from the Fermi level, and states are counted down to −12 eV, or −17 for Ge 4s, Ge 4p and Si 3p. A shell may have gaps between its marks, so its centre is a mean and needn't be a level. Weight in a distant band can pull a mark far out, and the centre too.", "Densities of states are of both spins, and are converged to about 5%, except beside narrow peaks and in dips. Those at the Fermi level are averaged over about 0.1 eV, so beside a steep edge they take in its tail.", "The rest of the states lies in shells that aren't named, such as most elements' outer s, or in no orbital, as between the atoms. Most metals' empty p shells aren't projected on, so their neighbours' counts and shares take in part of that weight."], "caution": "The crystal's structure or ground state is in some doubt; see the notes after the results.", "values": {"filled_shells": {"Ni 3d": {"electrons_per_atom": 8.9, "centre_eV": -2.15, "lower_mark_eV": -4.3, "upper_mark_eV": -0.7}, "Ge 4s": {"electrons_per_atom": 1.5, "centre_eV": -9.85, "lower_mark_eV": -12.0, "upper_mark_eV": -3.2}, "Ge 4p": {"electrons_per_atom": 3.0, "centre_eV": -5.04, "lower_mark_eV": -7.6, "upper_mark_eV": -2.4}, "Si 3p": {"electrons_per_atom": 3.0, "centre_eV": -5.14, "lower_mark_eV": -7.7, "upper_mark_eV": -2.4}}, "states_at_the_fermi_level_per_eV_per_atom": 0.48, "mean_states_per_eV_per_atom_in_ranges_from_the_fermi_level": {"−1.5 to 0 eV": 1.83, "−0.3 to 0 eV": 0.88, "0 to 0.3 eV": 0.26, "0 to 1.5 eV": 0.43}, "shares_at_the_fermi_level_percent": {"Ni 3d": 96, "Si 3p": 2, "Ge 4p": 1, "the rest": 1}, "states_at_the_fermi_level_per_eV_per_atom_of_its_element": {"Ni 3d": 0.61, "Ge 4s": 0.0, "Ge 4p": 0.061, "Si 3p": 0.054}}, "structure": {"cell": {"a": 3.479, "c": 17.392}, "sites": [["Ni", "1a", 0, 0, 0], ["Ni", "2e", 0, 0.5, 0.5], ["Ni", "2g", 0, 0, 0.2026], ["Ni", "2g", 0, 0, 0.4008], ["Ni", "4i", 0, 0.5, 0.1039], ["Ni", "4i", 0, 0.5, 0.3017], ["Ge", "1c", 0.5, 0.5, 0], ["Si", "2h", 0.5, 0.5, 0.2023], ["Si", "2h", 0.5, 0.5, 0.4008]], "relaxed_in": "r²SCAN", "starting_structure": "a guess, made by putting other elements into another crystal's structure, and relaxing or resizing it with learned potentials"}, "ground_state": {"method": "r²SCAN", "program": "our DFT code", "energy_above_hull_meV_per_atom": 1, "magnetic_order": "ferromagnetic", "kind_of_order_is_decided_in_this_method": false}, "notes_on_the_results": {"notes": ["Within 1.5 eV of the Fermi level the density of states, per eV and atom and averaged over about 0.1 eV, is highest (3.38) at −1.25 eV. It stays above half of that from −1.73 to −0.73 eV, which reaches beyond those 1.5 eV. Within 1.5 eV of the Fermi level it is lowest (0.22) at +0.20 eV.", "The remaining notes are on the crystal's structure and ground state.", "The magnetic order is undecided, since the lowest states are too close to rank with confidence. DFT often gives a metal weak moments that the real one lacks, so this one's may not be real."]}, "run_times": {"this_property": ["Our DFT code, r²SCAN single point with density of states, 2 runs (20 atoms, 1,444-point k-mesh for the density of states, spin-polarised): 2.3 min (300 k-points) and 3.3 min (675 k-points) on 16 vCPUs (AMD EPYC)."]}}